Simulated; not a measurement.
{"material": "Fd-3m LiZn(100) on I-42m Cu₂ZnSiTe₄(001)", "family": "metals on semiconductors and insulators", "design": {"substrate": "Cu2ZnSiTe4", "film": "LiZn", "fit": 1}, "method": "One abrupt interface between two stoichiometric slabs in vacuum, at 0 K, with the film strained to the substrate. Indices are on the axes of each space group's standard setting. Each crystal was relaxed beforehand in r²SCAN+rVV10 in VASP. The learned potential PET-MAD ranked its faces and endings, and with D3 chose the arrangement, and but for magnetic metals and some other magnets set the film's thinning and inner displacements and each slab's far face, which DFT holds as they are. r²SCAN+rVV10 in our DFT code (PAW, 480 eV, dipole correction) relaxed up to 6 Å on each side of the interface, and the same atoms of each slab alone, for up to three pairs of endings. The values are those of the pair with the highest work of separation less the cost of its two cuts, which is the potential's less what the bare slabs gain in DFT. Band edges are those of the unstrained bulk crystals in HSE06, plus any spin–orbit shift from r²SCAN in VASP, lined up by the atoms' potentials in each slab's middle, and followed to the interface along any field there.", "check_against_measurements": {"summary": "The barriers were compared with published measurements on 249 pairs, whatever face was measured and with a pair's two barriers related by its measured gap, and were 0.45 eV off for electrons and 0.53 for holes (root mean square), with the largest misses on wide gaps. Their differences between two substrates under one metal beat predicting none, though for electrons only narrowly without the gaps of over 5 eV, but those between two metals on one substrate didn't: they were 0.44 eV off against 0.38, though 70% of those measured at 0.2 eV or more had the right sign. The works were compared with those of 62 pairs, mostly from liquid drops on ceramics or glass and then raised by 28% (the median by which the solid metals' calculated surface energies exceed their liquids' measured surface tensions), and were 0.76 J/m² too high on average, most of all on nitrides, SiC and diamond, and their differences were worse than predicting none (1.04 against 0.54 J/m²). The dipole is unchecked. Where two metals' barriers were calculated to differ by 0.65 eV or more, the measured difference was typically a third of that, so a ranking of metals is the calculation's, and may not hold in real contacts. The 25 electron barriers that were calculated at 0.6 eV or less, with 1.5 eV or more for holes, were 0.5 eV too low on average. About a fifth of the library was added after this comparison: most of its magnets, ordered alloys and semimetals, every crystal of over 24 atoms, and those with Pr, Nd or a noble gas. Eleven electron barriers with those metals, seven of them Cr's, were then 0.77 eV off, or 0.43 without Cr on BN, which was 2.2 eV too low. Three more were stopped unfinished.", "properties": {"electron barrier": {"bar": "missed, with an error in a change of substrate of 0.63 eV, against a bar of 0.40 and 1.31 for predicting no change", "least_change_taken_as_resolved": "0.65 eV"}, "hole barrier": {"bar": "missed, with an error in a change of substrate of 0.80 eV, against a bar of 0.40 and 1.71 for predicting no change", "least_change_taken_as_resolved": "0.8 eV"}}, "failed": {"a barrier's change between two metals on one substrate": "an error of 0.44 eV, against a bar of 0.40 and 0.38 for predicting no change", "work of separation": "an error in a change of 1.04 J/m², against a bar of 0.45 and 0.54 for predicting no change"}}, "warnings": ["Nothing tests how far the two crystals would react in time, or whether this interface could be grown. Other faces, endings or oxygen contents can give very different values."], "caution": "Some of these results are doubtful; see the notes after them.", "substrate": {"formula": "Cu2ZnSiTe4", "space_group": "I-42m", "lattice_lengths_A": [5.952, 5.952, 11.845], "face": "(001)", "cells_in_the_ending": 1, "outer_planes_before_relaxing": "Cu, Te₂ at 1.4 Å, ZnSi at 3.0 Å (the cut goes through a plane of Cu₂, and leaves it partly filled, with Cu)", "on_the_relaxed_bare_face": "each element's outermost atom lies at a depth of 0.0 Å for Cu, 0.2 Å for Te, 1.7 Å for Zn and 1.8 Å for Si", "hse06_gap_eV": 0.88, "r2scan_rvv10_gap_without_spin_orbit_coupling_eV": 0.5, "spin_orbit_coupling_included": true, "bare_ionisation_energy_eV": 4.71, "bare_electron_affinity_eV": 3.83}, "film": {"formula": "LiZn", "space_group": "Fd-3m", "lattice_lengths_A": [6.076, 6.076, 6.076], "face": "(100)", "cells_in_the_ending": 1, "outer_planes_before_relaxing": "LiZn, LiZn at 1.5 Å", "on_the_relaxed_bare_face": "each element's outermost atom lies at a depth of 0.0 Å for Li and 0.5 Å for Zn", "note": "The lattice lengths are the unstrained crystal's, and the bare levels the strained film's.", "bare_work_function_eV": 3.4}, "fit": "2 cells of LiZn(100) on 1 of Cu₂ZnSiTe₄(001), with [010] along [100], in 35.4 Å² and 64 atoms; the film is strained by −2.1% and −2.1% in the plane and +3.3% along its normal", "values": {"electron_barrier_eV": 0.16, "hole_barrier_eV": 0.72, "work_of_separation_J_per_m2": 1.0, "shortest_distance_across_A": 2.44, "interface_dipole_eV": -0.59}, "standard_errors": {"electron_barrier_eV": 0.2, "hole_barrier_eV": 0.2, "interface_dipole_eV": 0.2}, "definitions": {"electron_barrier_eV": "The substrate's conduction edge less the Fermi level.", "hole_barrier_eV": "The Fermi level less the substrate's valence edge.", "work_of_separation_J_per_m2": "The energy to part the interface into two relaxed slabs, with the film still strained.", "shortest_distance_across_A": "The shortest distance between an atom of the substrate and one of the film.", "interface_dipole_eV": "How far joining raises the film's levels against the substrate's, from where a common vacuum level puts them.", "standard_errors": "Rough allowances for tied endings, a field in a slab, charge in r²SCAN's bands or a semimetal's gap on the k-mesh. They aren't statistical, and leave out the method's own error."}, "search": ["the learned potential PET-MAD, with D3's dispersion, relaxed 32 placings, and has a work of separation of 1.15 J/m² for this one", "Cu₂ZnSiTe₄ ends, before relaxing and in one cell of its face, in Cu, Te₂ at 1.4 Å, ZnSi at 3.0 Å (the cut goes through a plane of Cu₂, and leaves it partly filled, with Cu)", "LiZn ends, before relaxing and in one cell of its face, in LiZn, LiZn at 1.5 Å"], "other_endings": [], "bonding": "shortest distance across 2.44 Å (Li–Cu, the film's atom first); contacts within 1.17 times their covalent radii and 0.7 Å of both atoms' shortest: Li–Cu 8.5 per nm² at 2.44–2.88 Å, Zn–Cu 5.6 per nm² at 2.46–2.48 Å, Zn–Te 5.6 per nm² at 2.84–2.87 Å, Li–Te 5.6 per nm² at 2.96–3.03 Å", "structure": {"cell_A": [[5.952, 0.0, 0.0], [0.0, 5.952, 0.0], [0.0, 0.0, 48.0]], "symbols": "Cu Te Te Zn Si Te Te Cu Cu Te Te Zn Si Te Te Cu Cu Te Te Zn Si Te Te Cu Cu Te Te Zn Si Te Te Cu Li Zn Li Zn Li Zn Li Zn Li Zn Li Zn Li Zn Li Zn Li Zn Li Zn Li Zn Li Zn Li Zn Li Zn Li Zn Li Zn", "substrate_atoms": 32, "positions_from_the_learned_potential_A": [[2.96, 0.04, 6.65], [1.22, 4.36, 6.79], [4.75, 1.61, 6.79], [2.97, 2.97, 8.29], [5.95, 5.95, 8.36], [4.49, 4.51, 9.89], [1.46, 1.44, 9.89], [5.95, 2.98, 11.32], [2.98, 5.95, 11.32], [4.42, 1.54, 12.74], [1.54, 4.42, 12.74], [5.95, 5.95, 14.28], [2.98, 2.98, 14.28], [1.54, 1.54, 15.81], [4.42, 4.42, 15.81], [2.98, 5.95, 17.24], [5.95, 2.98, 17.24], [1.44, 4.51, 18.67], [4.51, 1.44, 18.67], [2.98, 2.98, 20.2], [5.95, 5.95, 20.2], [4.51, 4.51, 21.74], [1.44, 1.44, 21.74], [5.95, 2.98, 23.16], [2.98, 5.95, 23.16], [4.43, 1.52, 24.61], [1.52, 4.43, 24.6], [0.04, 0.03, 26.15], [2.97, 2.99, 26.12], [1.62, 1.46, 27.72], [4.4, 4.42, 27.71], [5.43, 2.35, 28.93], [5.31, 5.2, 41.35], [2.34, 5.2, 40.9], [0.85, 0.74, 39.45], [0.85, 3.71, 39.53], [2.34, 5.2, 37.9], [5.32, 5.2, 37.97], [0.86, 3.72, 36.42], [0.86, 0.74, 36.42], [5.32, 5.2, 34.88], [2.35, 5.21, 34.88], [0.85, 0.74, 33.38], [0.85, 3.7, 33.37], [2.36, 5.24, 31.84], [5.3, 5.18, 31.82], [1.08, 3.87, 29.94], [0.68, 0.78, 30.38], [2.34, 2.23, 41.35], [5.31, 2.23, 40.9], [3.83, 3.72, 39.45], [3.83, 0.74, 39.53], [5.32, 2.23, 37.9], [2.34, 2.23, 37.97], [3.83, 0.74, 36.42], [3.83, 3.72, 36.42], [2.34, 2.23, 34.91], [5.32, 2.23, 34.9], [3.81, 3.7, 33.37], [3.84, 0.76, 33.39], [5.3, 2.22, 31.8], [2.32, 2.2, 31.81], [3.61, 0.59, 29.69], [3.9, 3.6, 30.38]], "relaxed_positions_A": [[2.96, 0.04, 6.65], [1.22, 4.36, 6.79], [4.75, 1.61, 6.79], [2.97, 2.97, 8.29], [5.95, 5.95, 8.36], [4.49, 4.51, 9.89], [1.46, 1.44, 9.89], [5.95, 2.98, 11.32], [2.98, 5.95, 11.32], [4.42, 1.54, 12.74], [1.54, 4.42, 12.74], [5.95, 5.95, 14.28], [2.98, 2.98, 14.28], [1.54, 1.54, 15.81], [4.42, 4.42, 15.81], [2.98, 5.95, 17.24], [5.95, 2.98, 17.24], [1.44, 4.51, 18.67], [4.51, 1.44, 18.67], [2.98, 2.98, 20.2], [5.95, 5.95, 20.2], [4.51, 4.51, 21.74], [1.44, 1.44, 21.74], [5.95, 2.98, 23.16], [2.98, 5.95, 23.16], [4.44, 1.52, 24.6], [1.52, 4.42, 24.57], [0.05, 0.02, 26.13], [2.97, 2.99, 26.11], [1.6, 1.46, 27.74], [4.42, 4.44, 27.71], [5.42, 2.36, 28.92], [5.31, 5.2, 41.42], [2.34, 5.2, 40.97], [0.85, 0.74, 39.53], [0.85, 3.71, 39.61], [2.34, 5.2, 37.97], [5.32, 5.2, 38.04], [0.86, 3.71, 36.5], [0.86, 0.74, 36.49], [5.31, 5.2, 34.94], [2.35, 5.21, 34.92], [0.82, 0.74, 33.4], [0.85, 3.71, 33.41], [2.36, 5.24, 31.87], [5.29, 5.18, 31.82], [1.07, 3.9, 29.92], [0.69, 0.76, 30.37], [2.34, 2.22, 41.42], [5.32, 2.22, 40.97], [3.83, 3.71, 39.53], [3.83, 0.73, 39.61], [5.32, 2.22, 37.97], [2.34, 2.22, 38.04], [3.83, 0.74, 36.5], [3.83, 3.71, 36.49], [2.34, 2.22, 34.94], [5.32, 2.23, 34.97], [3.82, 3.7, 33.42], [3.85, 0.76, 33.41], [5.29, 2.23, 31.79], [2.32, 2.2, 31.83], [3.62, 0.6, 29.73], [3.87, 3.62, 30.36]], "largest_force_eV_per_A": 0.015}, "notes_on_the_results": {"known_limit": "Against measurements of liquid metals on crystals with a gap, this method's works of separation did worse than predicting no change. They are those of ideal, clean faces, and can be many times the measured ones, above all on diamond, SiC and nitrides. Our DFT code often warns that a k-mesh, which is shifted off Γ, lacks the crystal's symmetry. For 107 bulk crystals with that warning, the HSE06 gaps were within 0.1 eV of VASP's. Its effect on the slabs is untested. ", "warnings": ["Cu₂ZnSiTe₄'s bare levels, and so the dipole, are those of its partly filled plane, and may be far from a real surface's. So may the line-up, where the crystals hardly bond.", "The Fermi level has reached r²SCAN's own conduction band, whose carriers hold it back, so the barriers are less sure. The edges are read just behind the relaxed atoms.", "Alone, the slab of Cu₂ZnSiTe₄ has rearranged, moving an atom of Cu by 1.2 Å. Its bare levels are that slab's, and the work is measured against it."]}, "run_times": ["structure search with the learned potential PET-MAD and D3 (64 atoms): 150 s on 16 vCPUs (AMD EPYC).", "r²SCAN+rVV10 potentials and edges of a bulk crystal in our DFT code (8 atoms): 8 s on 16 vCPUs (AMD EPYC).", "HSE06 band edges of a bulk crystal in our DFT code (8 atoms): 17 s on 16 vCPUs (AMD EPYC).", "r²SCAN+rVV10 relaxation of a slab in our DFT code, 3 runs (32 to 64 atoms): 30 to 217 s each on 16 vCPUs (AMD EPYC).", "r²SCAN+rVV10 single point of a slab in our DFT code, 3 runs (32 to 64 atoms): 27 to 107 s each on 16 vCPUs (AMD EPYC, Intel Xeon)."]}